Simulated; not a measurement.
{"formula": "Nb2Ru3Pd3", "space_group": "Pmmm", "property": "Bader charges", "method": {"name": "r²SCAN, with Bader's analysis of the density", "program": "our DFT code", "known_error": "In our tests on over 100 crystals, our DFT code's and VASP's mean charges of an element differed by 0.01 e in the median, and by about 0.3 e at most, in perchlorates, where our DFT code's match a calculation with all the electrons."}, "notes": ["Sites are numbered by element in the order of the structure's list, and are given only where an element's atoms differ by 0.05 e or more.", "A Bader charge is not an oxidation state: in a salt it's usually smaller, and in an alloy it also counts how the atoms share the space.", "Our own script averages the atoms' charges, and gives any maximum of the density on a bond between two like atoms of a non-metal or metalloid to those atoms.", "Electrons between the atoms, as in an electride, count as an atom's unless the density has a maximum there."], "structure": {"cell": {"a": 3.898, "b": 3.999, "c": 7.593}, "sites": [["Nb", "2q", 0, 0, 0.2433], ["Ru", "1b", 0.5, 0, 0], ["Ru", "1d", 0.5, 0, 0.5], ["Ru", "1e", 0, 0.5, 0], ["Pd", "1g", 0, 0.5, 0.5], ["Pd", "2t", 0.5, 0.5, 0.2493]], "relaxed_in": "r²SCAN", "starting_structure": "a guess, made by putting other elements into a known structure and scaling its cell"}, "values": {"mean_charges_e": {"Nb": 1.41, "Ru": -0.38, "Pd": -0.56}, "charges_of_unlike_sites_e": {"Ru1": -0.42, "Ru2": -0.34, "Ru3": -0.38}, "mean_basin_volumes_Å3": {"Nb": 12.3, "Ru": 15.7, "Pd": 15.6}}, "ground_state": {"method": "r²SCAN", "program": "our DFT code", "energy_above_hull_meV_per_atom": 53, "magnetic_order": "none"}, "run_times": {"this_property": ["Our DFT code, r²SCAN single point with Bader charges (8 atoms, 792 k-points): 41 s on 4 vCPUs (AMD EPYC)."]}}